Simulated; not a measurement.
{"formula": "Ba5Pt2Sn", "space_group": "I4/mcm", "property": "plasma frequency and Fermi velocity", "method": {"name": "r²SCAN", "program": "The DFT code and BoltzTraP2 26.3.1", "known_error": "In our tests on 28 metals, its plasma frequencies missed the measured ones by 13% in the median and were mostly too high, most of all in the magnets Fe and FeSn, at 1.7 and 2.6 times the measured."}, "notes": ["BoltzTraP2 interpolated the bands from 288 irreducible k-points. The sums over the Fermi surface are at 300 K, without spin–orbit coupling. The plasma frequency is Drude's, unscreened. All electrons are taken to have one mean free path λ, which isn't calculated. Correlations that make electrons heavier are left out.", "These are the figures of the magnetic order that is given, and can change much with that order."], "caution": "The crystal's structure or ground state is in some doubt; see the notes after the results.", "values": {"plasma_frequency_eV": 1.55, "rms_fermi_velocity_1e5_m_per_s": 2.08, "resistivity_times_mean_free_path_1e-16_ohm_m2": 46.5, "lowest_plasma_frequency_eV": 1.24, "highest_plasma_frequency_eV": 1.69, "resistivity_times_mean_free_path_along_best_axis_1e-16_ohm_m2": 39.5, "resistivity_times_mean_free_path_along_worst_axis_1e-16_ohm_m2": 72.2, "spin_polarisation_of_current_percent": -21}, "structure": {"cell": {"a": 8.621, "c": 15.922}, "sites": [["Ba", "4c", 0, 0, 0], ["Ba", "16l", 0.1721, 0.6721, 0.1346], ["Pt", "8h", 0.3805, 0.8805, 0], ["Sn", "4a", 0, 0, 0.25]], "relaxed_in": "r²SCAN", "starting_structure": "a guess, made by putting other elements into another crystal's structure, and relaxing or resizing it with learned potentials"}, "ground_state": {"method": "r²SCAN", "program": "dft", "energy_above_hull_meV_per_atom": 23, "magnetic_order": "ferromagnetic", "kind_of_order_is_decided_in_this_method": false}, "notes_on_the_results": {"notes": ["The plasma frequency is 1.69 eV in the ab plane and 1.24 along c, with a root mean square of 1.55.", "The resistivity times λ is 39.5 × 10⁻¹⁶ Ω m² in the ab plane and 72.2 along c, with a harmonic mean of 46.5.", "The mean plasma frequency is 0.97 eV for the majority spin and 1.21 eV for the minority spin, which add in squares. In these sums the two spins have 0.35 and 0.44 states per eV and atom, with root-mean-square velocities of 1.96 and 2.17 × 10⁵ m/s. With one relaxation time, the current's spin polarisation is 21%, in favour of the minority spin.", "The remaining notes are on the crystal's structure and ground state.", "The magnetic order is undecided, since the lowest states are too close to rank with confidence. DFT often gives a metal weak moments that the real one lacks, so this one's may not be real."]}, "run_times": {"this_property": ["r²SCAN single point with band energies, 7 runs (16 atoms, 144 k-points, spin-polarised): from 28 s (bands at 20 k-points) to 1.9 min (bands at 320 k-points) on 16 vCPUs (AMD EPYC), summing to 9.3 min.", "BoltzTraP2, band interpolation and Boltzmann transport, 4 runs (16 atoms): from 3 s (15 bands, 50 irreducible k-points) to 5 s (14 bands, 288 irreducible k-points) on 4 vCPUs (AMD EPYC), summing to 15 s.", "Together these used 2.5 vCPU-hours."]}}